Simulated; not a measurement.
{"series": "Selective deposition: Mo(CO)₆ [hexacarbonylmolybdenum] on a layer of BuCCH [1-hexyne] on each surface", "what_changes": "the surface", "about": "These values are gathered from the members' own records, and the series may have further members that aren't given here. A pair of members is compared in the methods that have both. The methods disagree on it if two put it in opposite orders, each by more than any stated margin, and it's otherwise too close to tell if one is within that margin. Signs are counted likewise. A percentage is null where the mean size is within the margin. Agreement between methods doesn't show that they're right.", "quantities": [{"quantity": "the whole precursor's adsorption energy on the full layer, in eV", "methods_and_checks": ["Plane-wave PAW DFT on slabs in the DFT code. Learned potentials proposed the structures, r²SCAN+rVV10 converged them, and any other method is a single point on those. Energies have no zero-point terms. Each member has the fastest of its searched reactions, by transition-state theory at 250 °C and 10 Pa, so the sort can change along the series. A product can fall back until its by-product leaves, or until a further step uses it up, which is assumed to take a second. An H atom that splits off an arriving molecule on a metal is assumed not to return. The layer is one packing in a small periodic cell, on an ideal slab, and a missing molecule repeats in every cell. A real layer has a range of gaps, and boundaries and dirt, and can spread aside to make room. A co-reactant can also change it, as by hydrolysing a silane's remaining ligands. So these numbers don't say whether a real film grows. No barrier in a layer has been checked against a measurement. Forty cases on layers were searched again, from another seed and with twice the effort. In r²SCAN+rVV10, 76 bound states moved by 0.06 eV on average (5% of the binding), and three were lower by 0.2 to 0.9 eV. 126 reactions' tops moved by 0.15 eV (13% of their mean distance from the gas's level): 12 were lower by 0.2 to 1.3 eV, and 14 higher by 0.2 to 1.0. So the fastest rate at 250 °C moved over a hundredfold on 17 of 75 faces. Both searches share their potentials and their rules for sites, and can miss the same path. These are calculated steps on ideal slabs, and no forecast of whether or where a film grows, even where the methods agree. A rule that we built on such steps called 22 of 50 published cases of selective deposition rightly (44%), where always saying “no selectivity” gets 25."], "members": [{"member": "bare W(110)", "r²SCAN+rVV10": -0.46, "rev-vdW-DF2": -0.33, "optB88-vdW": -0.59}]}, {"quantity": "the energy of the fastest reaction's top on the full layer, from the reactants, in eV", "methods_and_checks": ["Plane-wave PAW DFT on slabs in the DFT code. Learned potentials proposed the structures, r²SCAN+rVV10 converged them, and any other method is a single point on those. Energies have no zero-point terms. Each member has the fastest of its searched reactions, by transition-state theory at 250 °C and 10 Pa, so the sort can change along the series. A product can fall back until its by-product leaves, or until a further step uses it up, which is assumed to take a second. An H atom that splits off an arriving molecule on a metal is assumed not to return. The layer is one packing in a small periodic cell, on an ideal slab, and a missing molecule repeats in every cell. A real layer has a range of gaps, and boundaries and dirt, and can spread aside to make room. A co-reactant can also change it, as by hydrolysing a silane's remaining ligands. So these numbers don't say whether a real film grows. No barrier in a layer has been checked against a measurement. Forty cases on layers were searched again, from another seed and with twice the effort. In r²SCAN+rVV10, 76 bound states moved by 0.06 eV on average (5% of the binding), and three were lower by 0.2 to 0.9 eV. 126 reactions' tops moved by 0.15 eV (13% of their mean distance from the gas's level): 12 were lower by 0.2 to 1.3 eV, and 14 higher by 0.2 to 1.0. So the fastest rate at 250 °C moved over a hundredfold on 17 of 75 faces. Both searches share their potentials and their rules for sites, and can miss the same path. These are calculated steps on ideal slabs, and no forecast of whether or where a film grows, even where the methods agree. A rule that we built on such steps called 22 of 50 published cases of selective deposition rightly (44%), where always saying “no selectivity” gets 25."], "members": [{"member": "bare W(110)", "note": "Mo(CO)₆ → Mo(CO)₅* + CO*. Its top is a constrained structure, and no saddle.", "r²SCAN+rVV10": 4.1, "rev-vdW-DF2": 4.48, "optB88-vdW": 4.4}]}, {"quantity": "the whole precursor's adsorption energy on the layer with one molecule missing, in eV", "methods_and_checks": ["Plane-wave PAW DFT on slabs in the DFT code. Learned potentials proposed the structures, r²SCAN+rVV10 converged them, and any other method is a single point on those. Energies have no zero-point terms. Each member has the fastest of its searched reactions, by transition-state theory at 250 °C and 10 Pa, so the sort can change along the series. A product can fall back until its by-product leaves, or until a further step uses it up, which is assumed to take a second. An H atom that splits off an arriving molecule on a metal is assumed not to return. The layer is one packing in a small periodic cell, on an ideal slab, and a missing molecule repeats in every cell. A real layer has a range of gaps, and boundaries and dirt, and can spread aside to make room. A co-reactant can also change it, as by hydrolysing a silane's remaining ligands. So these numbers don't say whether a real film grows. No barrier in a layer has been checked against a measurement. Forty cases on layers were searched again, from another seed and with twice the effort. In r²SCAN+rVV10, 76 bound states moved by 0.06 eV on average (5% of the binding), and three were lower by 0.2 to 0.9 eV. 126 reactions' tops moved by 0.15 eV (13% of their mean distance from the gas's level): 12 were lower by 0.2 to 1.3 eV, and 14 higher by 0.2 to 1.0. So the fastest rate at 250 °C moved over a hundredfold on 17 of 75 faces. Both searches share their potentials and their rules for sites, and can miss the same path. These are calculated steps on ideal slabs, and no forecast of whether or where a film grows, even where the methods agree. A rule that we built on such steps called 22 of 50 published cases of selective deposition rightly (44%), where always saying “no selectivity” gets 25."], "members": [{"member": "bare W(110)", "r²SCAN+rVV10": -0.48, "rev-vdW-DF2": -0.34, "optB88-vdW": -0.61}]}, {"quantity": "the energy of the fastest reaction's top on the layer with one molecule missing, from the reactants, in eV", "methods_and_checks": ["Plane-wave PAW DFT on slabs in the DFT code. Learned potentials proposed the structures, r²SCAN+rVV10 converged them, and any other method is a single point on those. Energies have no zero-point terms. Each member has the fastest of its searched reactions, by transition-state theory at 250 °C and 10 Pa, so the sort can change along the series. A product can fall back until its by-product leaves, or until a further step uses it up, which is assumed to take a second. An H atom that splits off an arriving molecule on a metal is assumed not to return. The layer is one packing in a small periodic cell, on an ideal slab, and a missing molecule repeats in every cell. A real layer has a range of gaps, and boundaries and dirt, and can spread aside to make room. A co-reactant can also change it, as by hydrolysing a silane's remaining ligands. So these numbers don't say whether a real film grows. No barrier in a layer has been checked against a measurement. Forty cases on layers were searched again, from another seed and with twice the effort. In r²SCAN+rVV10, 76 bound states moved by 0.06 eV on average (5% of the binding), and three were lower by 0.2 to 0.9 eV. 126 reactions' tops moved by 0.15 eV (13% of their mean distance from the gas's level): 12 were lower by 0.2 to 1.3 eV, and 14 higher by 0.2 to 1.0. So the fastest rate at 250 °C moved over a hundredfold on 17 of 75 faces. Both searches share their potentials and their rules for sites, and can miss the same path. These are calculated steps on ideal slabs, and no forecast of whether or where a film grows, even where the methods agree. A rule that we built on such steps called 22 of 50 published cases of selective deposition rightly (44%), where always saying “no selectivity” gets 25."], "members": [{"member": "bare W(110)", "note": "Mo(CO)₆ → Mo(CO)₅* + CO*. Its top is a constrained structure, and no saddle. Somewhere on its path other bonds changed too, or an inhibitor was pushed up.", "r²SCAN+rVV10": 1.39, "rev-vdW-DF2": 1.74, "optB88-vdW": 1.78}]}]}